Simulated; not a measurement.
{"formula": "YSiF7", "space_group": "P2_1/c", "property": "effective masses", "method": {"name": "r²SCAN without spin–orbit coupling or phonons, as the bare bands' conductivity masses, averaged over each edge's carriers at 300 K", "program": "The DFT code and BoltzTraP2 26.3.1"}, "notes": ["A carrier's mass is the harmonic mean over directions.", "The distance to the next band is the least at one k-point, among the states within 0.1 eV of the edge.", "A density-of-states mass gives the effective density of states at 300 K, and can lie under the conductivity mass where a band isn't parabolic.", "Values are capped at 50 mₑ. A heavier mass is only rough, and the interpolation's noise can make it far too light.", "Coordinates of k are in the reciprocal axes of the conventional cell.", "The remaining notes are on the crystal's structure and ground state.", "The gap of a halide in r²SCAN is typically 25 to 35% too narrow, by our tests."], "caution": "Some of these results are doubtful; see the notes after them.", "values": {"electron_mass_mₑ": 27, "electron_masses_by_direction_mₑ": {"at 15° from c": 21, "at 15° from the normal to the bc plane": 30, "along b": 32}, "electron_density_of_states_mass_mₑ": 9.9, "effective_density_of_conduction_states_at_300_K_per_cm3": 7.8e+20, "conduction_bottom_at": "Γ", "distance_to_the_next_conduction_band_eV": 0.0, "hole_mass_mₑ": 22, "hole_masses_by_direction_mₑ": {"along b": 9.5, "at 12° from the normal to the ab plane": 45, "at 12° from a": "over 50"}, "hole_density_of_states_mass_mₑ": 19, "effective_density_of_valence_states_at_300_K_per_cm3": 2.1e+21, "valence_top_at": "zone-boundary point k = (0.5, 0, 0)", "distance_to_the_next_valence_band_eV": 0.0}, "structure": {"cell": {"a": 8.498, "b": 5.166, "c": 11.353, "beta": 118.56}, "sites": [["Y", "4e", 0.1901, 0.2384, 0.2622], ["Si", "4e", 0.2772, 0.7417, 0.0427], ["F", "4e", 0.0371, 0.622, 0.7207], ["F", "4e", 0.0516, 0.7357, 0.9549], ["F", "4e", 0.266, 0.5542, 0.1619], ["F", "4e", 0.2721, 0.0083, 0.1268], ["F", "4e", 0.2862, 0.0305, 0.4622], ["F", "4e", 0.2919, 0.5715, 0.4265], ["F", "4e", 0.4973, 0.2345, 0.3662]], "relaxed_in": "r²SCAN", "starting_structure": "a guess, made by putting other elements into another crystal's structure, and relaxing or resizing it with learned potentials"}, "ground_state": {"method": "r²SCAN", "program": "dft", "energy_above_hull_meV_per_atom": 0, "magnetic_order": "none"}, "notes_on_the_results": {"notes": ["The valence band comes within 0.02 eV of its top at Γ too.", "Holes, whose edge lies at the zone-boundary point k = (0.5, 0, 0): 9.52 mₑ along b, 44.6 at 12° from the normal to the ab plane and 130 at 12° from a, with a harmonic mean of 22.2. Their band comes within 0.02 eV of that edge at Γ, where the gap counts as direct. Their density-of-states mass, with all bands and valleys, is 19.2 mₑ. At the edge's own wavevector, the next band lies 0.04 eV lower. Among the states within 0.1 eV of the edge, that vertical distance falls to zero.", "The remaining notes are on the crystal's structure and ground state.", "An estimate puts this formula's other structure higher. It rests on a stored DFT result in the DFT code's r²SCAN+rVV10, shifted by a fit to the scale of the DFT code's r²SCAN. Only the shift depends on a structure that a learned potential relaxed."], "on_the_method": {"known_error": "We have no test on bands as narrow as its electrons' and holes', whose masses depend strongly on the functional, and whose real carriers often hop as small polarons."}}, "run_times": {"this_property": ["r²SCAN single point with band energies, 5 runs (36 atoms, 24 k-points): from 9 s (bands at 5 k-points) to 48 s (bands at 320 k-points) on 16 vCPUs, summing to 2.5 min.", "r²SCAN single point with band energies (36 atoms, 24 k-points, bands at 1 k-point): 16 s on 4 vCPUs (AMD EPYC).", "BoltzTraP2, band interpolation and Boltzmann transport (36 atoms, 22 bands, 169 irreducible k-points): 6 s on 4 vCPUs (AMD EPYC).", "Together these used 41 vCPU-minutes."]}}